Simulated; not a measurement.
{"material": "Fd-3m HfMo₂(100) on P2/c GdTaO₄(001)", "family": "metals on semiconductors and insulators", "design": {"substrate": "GdTaO4", "film": "HfMo2", "fit": 1}, "method": "One abrupt interface between two stoichiometric slabs in vacuum, at 0 K, with the film strained to the substrate. Indices are on the axes of each space group's standard setting. Each crystal was relaxed beforehand in r²SCAN+rVV10 in VASP. The learned potential PET-MAD ranked its faces and endings, and with D3 chose the arrangement, and but for magnetic metals and some other magnets set the film's thinning and inner displacements and each slab's far face, which DFT holds as they are. r²SCAN+rVV10 in our DFT code (PAW, 480 eV, dipole correction) relaxed up to 6 Å on each side of the interface, and the same atoms of each slab alone, for up to three pairs of endings. The values are those of the pair with the highest work of separation less the cost of its two cuts, which is the potential's less what the bare slabs gain in DFT. Band edges are those of the unstrained bulk crystals in HSE06, plus any spin–orbit shift from r²SCAN in VASP, lined up by the atoms' potentials in each slab's middle, and followed to the interface along any field there.", "check_against_measurements": {"summary": "The barriers were compared with published measurements on 249 pairs, whatever face was measured and with a pair's two barriers related by its measured gap, and were 0.45 eV off for electrons and 0.53 for holes (root mean square), with the largest misses on wide gaps. Their differences between two substrates under one metal beat predicting none, though for electrons only narrowly without the gaps of over 5 eV, but those between two metals on one substrate didn't: they were 0.44 eV off against 0.38, though 70% of those measured at 0.2 eV or more had the right sign. The works were compared with those of 62 pairs, mostly from liquid drops on ceramics or glass and then raised by 28% (the median by which the solid metals' calculated surface energies exceed their liquids' measured surface tensions), and were 0.76 J/m² too high on average, most of all on nitrides, SiC and diamond, and their differences were worse than predicting none (1.04 against 0.54 J/m²). The dipole is unchecked. Where two metals' barriers were calculated to differ by 0.65 eV or more, the measured difference was typically a third of that, so a ranking of metals is the calculation's, and may not hold in real contacts. The 25 electron barriers that were calculated at 0.6 eV or less, with 1.5 eV or more for holes, were 0.5 eV too low on average. About a fifth of the library was added after this comparison: most of its magnets, ordered alloys and semimetals, every crystal of over 24 atoms, and those with Pr, Nd or a noble gas. Eleven electron barriers with those metals, seven of them Cr's, were then 0.77 eV off, or 0.43 without Cr on BN, which was 2.2 eV too low. Three more were stopped unfinished.", "properties": {"electron barrier": {"bar": "missed, with an error in a change of substrate of 0.63 eV, against a bar of 0.40 and 1.31 for predicting no change", "least_change_taken_as_resolved": "0.65 eV"}, "hole barrier": {"bar": "missed, with an error in a change of substrate of 0.80 eV, against a bar of 0.40 and 1.71 for predicting no change", "least_change_taken_as_resolved": "0.8 eV"}}, "failed": {"a barrier's change between two metals on one substrate": "an error of 0.44 eV, against a bar of 0.40 and 0.38 for predicting no change", "work of separation": "an error in a change of 1.04 J/m², against a bar of 0.45 and 0.54 for predicting no change"}}, "known_limit": "Against measurements of liquid metals on crystals with a gap, this method's works of separation did worse than predicting no change. They are those of ideal, clean faces, and can be many times the measured ones, above all on diamond, SiC and nitrides. Where our DFT code holds a lanthanide's 4f shell in the core, it uses pslibrary's PAW files with an added f projector. That projector was set by agreement with VASP, so a repeat in VASP isn't wholly independent.", "warnings": ["The 4f electrons of Gd are held in the core, as for a trivalent atom, by pslibrary's PAW files with an added f projector that was set by agreement with VASP.", "Nothing tests how far the two crystals would react in time, or whether this interface could be grown. Other faces, endings or oxygen contents can give very different values."], "caution": "Some of these results are doubtful; see the notes after them.", "substrate": {"formula": "GdTaO4", "space_group": "P2/c", "lattice_lengths_A": [5.141, 5.462, 5.326], "face": "(001)", "cells_in_the_ending": 1, "outer_planes_before_relaxing": "O, O at 0.5 Å, GdTa at 1.3 Å, O at 2.1 Å (the cut goes through a plane of O₂, and leaves it partly filled, with O)", "on_the_relaxed_bare_face": "each element's outermost atom lies at a depth of 0.0 Å for O, 1.1 Å for Gd and 1.1 Å for Ta", "hse06_gap_eV": 5.6, "r2scan_rvv10_gap_without_spin_orbit_coupling_eV": 4.54, "spin_orbit_coupling_included": true, "bare_ionisation_energy_eV": 8.45, "bare_electron_affinity_eV": 2.85}, "film": {"formula": "HfMo2", "space_group": "Fd-3m", "lattice_lengths_A": [7.535, 7.535, 7.535], "face": "(100)", "cells_in_the_ending": 1, "outer_planes_before_relaxing": "Hf, Mo₂ at 0.9 Å, Hf at 1.9 Å, Mo₂ at 2.8 Å", "on_the_relaxed_bare_face": "each element's outermost atom lies at a depth of 0.0 Å for Hf and 0.7 Å for Mo", "note": "The lattice lengths are the unstrained crystal's, and the bare levels the strained film's.", "bare_work_function_eV": 3.8}, "fit": "1 cell of HfMo₂(100) on 1 of GdTaO₄(001), with [01-1] along [100], in 28.1 Å² and 63 atoms; the film is strained by +2.5% and −3.5% in the plane and +0.6% along its normal", "values": {"electron_barrier_eV": 1.38, "hole_barrier_eV": 4.22, "work_of_separation_J_per_m2": 2.65, "shortest_distance_across_A": 2.08, "interface_dipole_eV": -0.43}, "standard_errors": {}, "definitions": {"electron_barrier_eV": "The substrate's conduction edge less the Fermi level.", "hole_barrier_eV": "The Fermi level less the substrate's valence edge.", "work_of_separation_J_per_m2": "The energy to part the interface into two relaxed slabs, with the film still strained.", "shortest_distance_across_A": "The shortest distance between an atom of the substrate and one of the film.", "interface_dipole_eV": "How far joining raises the film's levels against the substrate's, from where a common vacuum level puts them."}, "search": ["the learned potential PET-MAD, with D3's dispersion, relaxed 32 placings of 3 pairs of endings, and has a work of separation of 2.34 J/m² for this one", "GdTaO₄ ends, before relaxing and in one cell of its face, in O, O at 0.5 Å, GdTa at 1.3 Å, O at 2.1 Å (the cut goes through a plane of O₂, and leaves it partly filled, with O)", "HfMo₂ ends, before relaxing and in one cell of its face, in Hf, Mo₂ at 0.9 Å, Hf at 1.9 Å, Mo₂ at 2.8 Å", "the potential has no spin, and was given Y in place of Gd"], "other_endings": ["in the same DFT with HfMo₂ ending in Mo₂, Hf at 0.9 Å, Mo₂ at 1.9 Å, Hf at 2.8 Å, which ranks 0.54 J/m² behind: electron barrier 1.12 eV, hole barrier 4.48 eV, dipole −0.12 eV and work of separation 2.13 J/m², with a bare work function of 3.85 eV for HfMo₂ and Mo–O nearest across (its joined cell's furthest atom, of O, moved 0.36 Å)", "in the same DFT with HfMo₂ ending in Mo, Hf at 0.9 Å, Mo₂ at 1.9 Å, Hf at 2.8 Å (the cut goes through a plane of Mo₂, and leaves it partly filled, with Mo), which ranks 0.74 J/m² behind: electron barrier 1.34 eV, hole barrier 4.26 eV, dipole −0.66 eV and work of separation 2.19 J/m², with a bare work function of 3.53 eV for HfMo₂ and Mo–O nearest across (its joined cell's furthest atom, of O, moved 0.34 Å)"], "bonding": "shortest distance across 2.08 Å (Hf–O, the film's atom first); contacts within 1.17 times their covalent radii and 0.7 Å of both atoms' shortest: Hf–O 7.1 per nm² at 2.08–2.10 Å, Mo–O 7.1 per nm² at 2.23–2.44 Å, Hf–Gd 3.6 per nm² at 4.04 Å", "structure": {"cell_A": [[5.141, 0.0, 0.0], [0.0, 5.462, 0.0], [0.0, 0.0, 44.8]], "symbols": "O O Gd Ta O O O O Gd Ta O O O O Gd Ta O O O O Gd Ta O O O O Gd Ta O O O O Gd Ta O O O O Gd Ta O O Mo Mo Hf Mo Mo Hf Mo Mo Hf Mo Mo Hf Mo Mo Hf Mo Mo Hf Mo Mo Hf", "substrate_atoms": 42, "positions_from_the_learned_potential_A": [[0.25, 2.74, 6.93], [3.38, 5.14, 7.12], [1.88, 1.29, 8.03], [4.48, 3.94, 7.98], [0.67, 5.08, 8.73], [3.16, 2.97, 9.07], [0.49, 2.45, 9.54], [3.1, 0.41, 9.8], [1.69, 4.16, 10.62], [4.28, 1.62, 10.62], [0.29, 0.4, 11.42], [2.93, 2.41, 11.84], [0.17, 3.02, 12.04], [2.78, 5.01, 12.47], [1.39, 1.28, 13.25], [3.96, 3.79, 13.25], [0.0, 5.01, 14.03], [2.63, 3.07, 14.53], [4.99, 2.39, 14.62], [2.47, 0.46, 15.11], [1.08, 4.18, 15.89], [3.65, 1.68, 15.89], [4.84, 0.46, 16.68], [2.32, 2.39, 17.17], [4.68, 3.07, 17.26], [2.16, 5.01, 17.76], [0.77, 1.28, 18.54], [3.34, 3.79, 18.54], [4.53, 5.01, 19.32], [2.01, 3.02, 19.79], [4.4, 2.41, 19.96], [1.84, 0.41, 20.41], [0.47, 4.15, 21.16], [3.03, 1.64, 21.14], [4.2, 0.39, 21.95], [1.73, 2.45, 22.34], [4.15, 2.99, 22.7], [1.48, 4.97, 23.15], [0.17, 1.23, 23.71], [2.72, 3.72, 23.85], [3.87, 5.15, 24.64], [1.77, 2.32, 24.85], [1.47, 0.98, 37.87], [4.32, 0.98, 37.72], [0.26, 3.71, 36.96], [2.81, 2.35, 36.07], [2.81, 5.07, 36.07], [0.26, 0.98, 35.1], [4.11, 3.71, 34.19], [1.54, 3.71, 34.19], [2.82, 0.98, 33.23], [0.25, 5.07, 32.3], [0.25, 2.34, 32.3], [2.82, 3.71, 31.35], [1.53, 0.97, 30.43], [4.1, 0.98, 30.42], [0.24, 3.71, 29.46], [2.82, 2.37, 28.54], [2.83, 5.05, 28.55], [0.24, 0.97, 27.74], [4.24, 3.79, 26.5], [1.44, 3.61, 26.6], [2.85, 0.94, 26.0]], "relaxed_positions_A": [[0.25, 2.74, 6.93], [3.38, 5.14, 7.12], [1.88, 1.29, 8.03], [4.48, 3.94, 7.98], [0.67, 5.08, 8.73], [3.16, 2.97, 9.07], [0.49, 2.45, 9.54], [3.1, 0.41, 9.8], [1.69, 4.16, 10.62], [4.28, 1.62, 10.62], [0.29, 0.4, 11.42], [2.93, 2.41, 11.84], [0.17, 3.02, 12.04], [2.78, 5.01, 12.47], [1.39, 1.28, 13.25], [3.96, 3.79, 13.25], [0.0, 5.01, 14.03], [2.63, 3.07, 14.53], [4.99, 2.39, 14.62], [2.47, 0.46, 15.11], [1.08, 4.18, 15.89], [3.65, 1.68, 15.89], [4.84, 0.46, 16.68], [2.32, 2.39, 17.17], [4.68, 3.07, 17.26], [2.16, 5.01, 17.76], [0.77, 1.28, 18.54], [3.34, 3.79, 18.54], [4.53, 5.01, 19.32], [2.0, 3.05, 19.78], [4.38, 2.41, 19.95], [1.85, 0.44, 20.41], [0.46, 4.16, 21.2], [3.02, 1.67, 21.18], [4.17, 0.4, 21.96], [1.7, 2.46, 22.35], [4.12, 2.99, 22.72], [1.49, 4.99, 23.14], [0.16, 1.26, 23.78], [2.7, 3.76, 23.89], [3.88, 5.15, 24.65], [1.88, 2.28, 24.87], [1.51, 0.94, 37.96], [4.36, 0.93, 37.82], [0.31, 3.66, 37.06], [2.85, 2.3, 36.16], [2.86, 5.02, 36.17], [0.31, 0.93, 35.2], [4.16, 3.66, 34.29], [1.58, 3.66, 34.29], [2.86, 0.93, 33.33], [0.29, 5.02, 32.4], [0.29, 2.29, 32.4], [2.86, 3.66, 31.45], [1.57, 0.92, 30.52], [4.13, 0.93, 30.52], [0.29, 3.66, 29.55], [2.87, 2.3, 28.6], [2.85, 5.01, 28.62], [0.27, 0.93, 27.8], [4.3, 3.74, 26.6], [1.48, 3.57, 26.65], [2.85, 0.86, 26.05]], "largest_force_eV_per_A": 0.058}, "notes_on_the_results": {"warnings": ["GdTaO₄'s bare levels, and so the dipole, are those of its partly filled plane, and may be far from a real surface's. So may the line-up, where the crystals hardly bond."]}, "run_times": ["structure search with the learned potential PET-MAD and D3 (63 atoms): 187 s on 16 vCPUs (AMD EPYC).", "r²SCAN+rVV10 potentials and edges of a bulk crystal in our DFT code (12 atoms): 5 s on 16 vCPUs (AMD EPYC).", "HSE06 band edges of a bulk crystal in our DFT code (12 atoms): 31 s on 16 vCPUs (AMD EPYC).", "r²SCAN+rVV10 relaxation of a slab in our DFT code, 4 runs (42 to 63 atoms): 116 to 2,509 s each on 16 vCPUs (AMD EPYC).", "r²SCAN+rVV10 single point of a slab in our DFT code, 4 runs (42 to 63 atoms): 79 to 530 s each on 16 vCPUs (AMD EPYC, Intel Xeon).", "r²SCAN+rVV10 relaxation of a slab in our DFT code, 3 runs (21 atoms): 44 to 116 s each on 16 vCPUs (AMD EPYC).", "r²SCAN+rVV10 single point of a slab in our DFT code, 3 runs (21 atoms): 31 to 36 s each on 16 vCPUs (AMD EPYC, Intel Xeon)."]}